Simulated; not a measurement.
{"material": "P2₁3 FeSi(100) on Pbcn Rh₂S₃(100)", "family": "junctions of semiconductors and insulators", "design": {"substrate": "Rh2S3", "film": "FeSi", "fit": 1}, "method": "One abrupt interface between two stoichiometric slabs in vacuum, at 0 K, with the film strained to the substrate. Indices are on the axes of each space group's standard setting. Each crystal was relaxed beforehand in r²SCAN+rVV10 in VASP. The learned potential PET-MAD ranked its faces and endings, and with D3 chose the arrangement, and but for magnetic metals and some other magnets set the film's thinning and inner displacements and each slab's far face, which DFT holds as they are. r²SCAN+rVV10 in our DFT code (PAW, 480 eV, dipole correction) relaxed up to 6 Å on each side of the interface, and the same atoms of each slab alone, for up to three pairs of endings. The values are those of the pair with the highest work of separation less the cost of its two cuts, which is the potential's less what the bare slabs gain in DFT. Band edges are those of the unstrained bulk crystals in HSE06, plus any spin–orbit shift from r²SCAN in VASP, lined up by the atoms' potentials in each slab's middle, and followed to the interface along any field there.", "check_against_measurements": {"summary": "The valence offsets were compared with published measurements on 103 pairs, whatever face was measured, and the conduction offsets on 40, many of them derived from measured gaps. They were 0.91 and 0.93 eV off (root mean square). Half of the valence offsets were within 0.38 eV, but 19 missed by over 1 eV, and the worst by 3.9 eV. Sorted afterwards, those with a face that is said to be made neutral by a partly filled plane, or with a warning of a field, did no better than predicting no change, and those with a gap of over 6 eV were about 1.2 eV off. The work and the dipole are unchecked. About a fifth of the library was added after this comparison: most of its magnets, ordered alloys and semimetals, every crystal of over 24 atoms, and those with Pr, Nd or a noble gas.", "properties": {"valence offset": {"bar": "missed, with a mean error in a change of 0.92 eV, against a bar of 0.35 and 1.76 for predicting no change", "least_change_taken_as_resolved": "0.95 eV"}, "conduction offset": {"bar": "missed, with a mean error in a change of 0.70 eV, against a bar of 0.35 and 1.42 for predicting no change", "least_change_taken_as_resolved": "0.95 eV"}}}, "warnings": ["FeSi is taken to have no magnetic order, and so has no spin here, whether or not r²SCAN would give it a moment.", "Nothing tests how far the two crystals would react in time, or whether this interface could be grown. Other faces, endings or oxygen contents can give very different values."], "caution": "Some of these results are doubtful; see the notes after them.", "substrate": {"formula": "Rh2S3", "space_group": "Pbcn", "lattice_lengths_A": [8.486, 5.989, 6.145], "face": "(100)", "cells_in_the_ending": 1, "outer_planes_before_relaxing": "S₂, Rh₂ at 0.4 Å, S₂ at 1.3 Å, Rh₂ at 2.2 Å", "on_the_relaxed_bare_face": "each element's outermost atom lies at a depth of 0.0 Å for S and 0.5 Å for Rh", "hse06_gap_eV": 1.14, "r2scan_rvv10_gap_without_spin_orbit_coupling_eV": 0.46, "spin_orbit_coupling_included": true, "bare_ionisation_energy_eV": 5.7, "bare_electron_affinity_eV": 4.55}, "film": {"formula": "FeSi", "space_group": "P2_13", "lattice_lengths_A": [4.399, 4.399, 4.399], "face": "(100)", "cells_in_the_ending": 1, "outer_planes_before_relaxing": "FeSi, FeSi at 0.9 Å, FeSi at 2.2 Å", "on_the_relaxed_bare_face": "each element's outermost atom lies at a depth of 0.0 Å for Si and 0.0 Å for Fe", "note": "The lattice lengths are the unstrained crystal's, and the bare levels the strained film's.", "hse06_gap_eV": 1.46, "r2scan_rvv10_gap_without_spin_orbit_coupling_eV": 0.33, "spin_orbit_coupling_included": false, "bare_ionisation_energy_eV": 5.32, "bare_electron_affinity_eV": 3.87}, "fit": "2 cells of FeSi(100) on 1 of Rh₂S₃(100), with [01-1] along [010], in 36.8 Å² and 148 atoms; the film is strained by −1.2% and −3.7% in the plane and +2.2% along its normal", "values": {"valence_offset_eV": -0.17, "conduction_offset_eV": 0.14, "work_of_separation_J_per_m2": 2.52, "shortest_distance_across_A": 2.09, "interface_dipole_eV": -0.55, "alignment": "between types I and II, as the two conduction edges are nearly level"}, "standard_errors": {}, "definitions": {"valence_offset_eV": "The film's valence edge less the substrate's.", "conduction_offset_eV": "The film's conduction edge less the substrate's.", "work_of_separation_J_per_m2": "The energy to part the interface into two relaxed slabs, with the film still strained.", "shortest_distance_across_A": "The shortest distance between an atom of the substrate and one of the film.", "interface_dipole_eV": "How far joining raises the film's levels against the substrate's, from where a common vacuum level puts them."}, "search": ["the learned potential PET-MAD, with D3's dispersion, relaxed 32 placings, and has a work of separation of 2.79 J/m² for this one", "Rh₂S₃ ends, before relaxing and in one cell of its face, in S₂, Rh₂ at 0.4 Å, S₂ at 1.3 Å, Rh₂ at 2.2 Å", "FeSi ends, before relaxing and in one cell of its face, in FeSi, FeSi at 0.9 Å, FeSi at 2.2 Å", "FeSi is chiral, and the search may have laid it in either hand"], "other_endings": [], "bonding": "shortest distance across 2.09 Å (Fe–S, the film's atom first); contacts within 1.17 times their covalent radii and 0.7 Å of both atoms' shortest: Fe–S 5.4 per nm² at 2.09–2.15 Å, Si–Rh 5.4 per nm² at 2.44–2.54 Å, Si–S 2.7 per nm² at 2.51 Å, Fe–Rh 5.4 per nm² at 2.72–2.76 Å", "structure": {"cell_A": [[5.989, 0.0, 0.0], [0.0, 6.145, 0.0], [0.0, 0.0, 64.0]], "symbols": "S S Rh Rh S S Rh Rh S S S S Rh Rh S S Rh Rh S S S S Rh Rh S S Rh Rh S S S S Rh Rh S S Rh Rh S S S S Rh Rh S S Rh Rh S S S S Rh Rh S S Rh Rh S S Fe Si Si Fe Fe Si Si Fe Fe Si Si Fe Fe Si Si Fe Fe Si Si Fe Fe Si Si Fe Fe Si Si Fe Fe Si Si Fe Fe Si Si Fe Fe Si Si Fe Fe Si Si Fe Fe Si Si Fe Fe Si Si Fe Fe Si Si Fe Fe Si Si Fe Fe Si Si Fe Fe Si Si Fe Fe Si Si Fe Fe Si Si Fe Fe Si Si Fe Fe Si Si Fe Fe Si Si Fe", "substrate_atoms": 60, "positions_from_the_learned_potential_A": [[3.63, 0.63, 7.51], [2.35, 3.71, 7.51], [4.38, 2.78, 8.03], [1.6, 5.85, 8.03], [0.33, 1.49, 8.75], [5.65, 4.56, 8.75], [1.5, 3.26, 9.72], [4.49, 0.19, 9.71], [2.37, 5.47, 10.14], [3.62, 2.39, 10.14], [0.65, 2.42, 11.74], [5.33, 5.49, 11.74], [1.48, 0.2, 12.12], [4.51, 3.27, 12.13], [2.71, 4.61, 13.04], [3.28, 1.54, 13.04], [4.5, 5.94, 13.94], [1.49, 2.87, 13.94], [5.34, 3.73, 14.32], [0.65, 0.65, 14.32], [3.65, 0.65, 15.99], [2.34, 3.73, 15.99], [4.48, 2.87, 16.37], [1.51, 5.94, 16.37], [0.29, 1.54, 17.28], [5.7, 4.61, 17.28], [1.51, 3.27, 18.18], [4.48, 0.2, 18.18], [2.34, 5.49, 18.57], [3.65, 2.42, 18.57], [0.65, 2.42, 20.23], [5.34, 5.49, 20.23], [1.49, 0.2, 20.62], [4.5, 3.27, 20.62], [2.71, 4.61, 21.52], [3.28, 1.54, 21.52], [4.5, 5.94, 22.43], [1.49, 2.87, 22.43], [5.34, 3.73, 22.81], [0.65, 0.65, 22.81], [3.65, 0.65, 24.48], [2.34, 3.73, 24.48], [4.48, 2.87, 24.86], [1.51, 5.94, 24.86], [0.29, 1.54, 25.76], [5.7, 4.61, 25.76], [1.51, 3.27, 26.67], [4.48, 0.19, 26.67], [2.34, 5.49, 27.06], [3.65, 2.41, 27.05], [0.66, 2.41, 28.68], [5.33, 5.48, 28.67], [1.5, 0.17, 29.1], [4.49, 3.25, 29.08], [2.68, 4.54, 30.05], [3.31, 1.47, 30.04], [4.5, 5.82, 30.94], [1.48, 2.74, 30.93], [5.38, 3.71, 31.27], [0.63, 0.63, 31.31], [5.16, 1.79, 56.45], [3.06, 2.74, 56.49], [3.59, 0.31, 55.79], [4.52, 4.27, 55.55], [5.35, 0.29, 54.32], [4.53, 2.4, 54.28], [0.96, 1.83, 53.44], [3.02, 0.98, 53.34], [5.17, 1.83, 52.11], [3.01, 2.8, 52.01], [3.58, 0.3, 51.22], [4.52, 4.22, 51.11], [5.34, 0.31, 49.87], [4.52, 2.41, 49.77], [0.95, 1.84, 48.97], [3.01, 0.99, 48.86], [5.18, 1.83, 47.62], [3.01, 2.8, 47.52], [3.58, 0.3, 46.72], [4.52, 4.22, 46.61], [5.34, 0.31, 45.38], [4.52, 2.41, 45.27], [0.95, 1.84, 44.48], [3.01, 0.99, 44.36], [5.18, 1.83, 43.13], [3.01, 2.8, 43.03], [3.58, 0.3, 42.23], [4.52, 4.22, 42.11], [5.34, 0.31, 40.88], [4.52, 2.41, 40.78], [0.95, 1.84, 39.98], [3.01, 0.99, 39.86], [5.18, 1.83, 38.63], [3.01, 2.8, 38.53], [3.58, 0.3, 37.73], [4.52, 4.23, 37.63], [5.35, 0.3, 36.4], [4.51, 2.41, 36.31], [0.97, 1.82, 35.47], [3.02, 0.98, 35.39], [5.13, 1.83, 34.23], [3.03, 2.78, 33.91], [3.64, 0.24, 33.18], [4.61, 4.23, 33.14], [2.16, 4.86, 56.45], [0.06, 5.82, 56.49], [0.6, 3.38, 55.79], [1.53, 1.2, 55.55], [2.36, 3.36, 54.32], [1.53, 5.48, 54.28], [3.96, 4.91, 53.44], [0.02, 4.05, 53.34], [2.18, 4.9, 52.11], [0.02, 5.87, 52.01], [0.58, 3.37, 51.22], [1.52, 1.15, 51.11], [2.35, 3.38, 49.87], [1.52, 5.48, 49.77], [3.95, 4.91, 48.97], [0.02, 4.06, 48.86], [2.18, 4.9, 47.62], [0.01, 5.87, 47.52], [0.58, 3.37, 46.72], [1.52, 1.15, 46.61], [2.35, 3.38, 45.38], [1.52, 5.48, 45.27], [3.95, 4.91, 44.48], [0.02, 4.06, 44.36], [2.18, 4.9, 43.13], [0.01, 5.87, 43.03], [0.58, 3.37, 42.23], [1.52, 1.15, 42.11], [2.35, 3.38, 40.88], [1.52, 5.48, 40.78], [3.95, 4.91, 39.98], [0.02, 4.06, 39.86], [2.18, 4.9, 38.63], [0.01, 5.87, 38.53], [0.58, 3.37, 37.73], [1.52, 1.15, 37.62], [2.35, 3.38, 36.4], [1.53, 5.48, 36.3], [3.95, 4.91, 35.49], [0.02, 4.05, 35.42], [2.16, 4.89, 34.2], [5.99, 5.88, 34.05], [0.72, 3.31, 33.31], [1.53, 1.13, 33.15]], "relaxed_positions_A": [[3.63, 0.63, 7.51], [2.35, 3.71, 7.51], [4.38, 2.78, 8.03], [1.6, 5.85, 8.03], [0.33, 1.49, 8.75], [5.65, 4.56, 8.75], [1.5, 3.26, 9.72], [4.49, 0.19, 9.71], [2.37, 5.47, 10.14], [3.62, 2.39, 10.14], [0.65, 2.42, 11.74], [5.33, 5.49, 11.74], [1.48, 0.2, 12.12], [4.51, 3.27, 12.13], [2.71, 4.61, 13.04], [3.28, 1.54, 13.04], [4.5, 5.94, 13.94], [1.49, 2.87, 13.94], [5.34, 3.73, 14.32], [0.65, 0.65, 14.32], [3.65, 0.65, 15.99], [2.34, 3.73, 15.99], [4.48, 2.87, 16.37], [1.51, 5.94, 16.37], [0.29, 1.54, 17.28], [5.7, 4.61, 17.28], [1.51, 3.27, 18.18], [4.48, 0.2, 18.18], [2.34, 5.49, 18.57], [3.65, 2.42, 18.57], [0.65, 2.42, 20.23], [5.34, 5.49, 20.23], [1.49, 0.2, 20.62], [4.5, 3.27, 20.62], [2.71, 4.61, 21.52], [3.28, 1.54, 21.52], [4.5, 5.94, 22.43], [1.49, 2.87, 22.43], [5.34, 3.73, 22.81], [0.65, 0.65, 22.81], [3.65, 0.65, 24.48], [2.34, 3.73, 24.48], [4.48, 2.87, 24.86], [1.51, 5.94, 24.86], [0.29, 1.54, 25.76], [5.7, 4.61, 25.76], [1.51, 3.27, 26.66], [4.48, 0.2, 26.67], [2.34, 5.48, 27.07], [3.63, 2.4, 27.06], [0.64, 2.4, 28.67], [5.33, 5.47, 28.68], [1.5, 0.16, 29.13], [4.45, 3.25, 29.09], [2.66, 4.53, 30.12], [3.28, 1.46, 30.08], [4.49, 5.8, 30.97], [1.4, 2.72, 30.94], [5.32, 3.67, 31.29], [0.62, 0.61, 31.34], [5.19, 1.82, 56.5], [3.1, 2.78, 56.54], [3.63, 0.34, 55.85], [4.56, 4.3, 55.6], [5.39, 0.32, 54.37], [4.56, 2.43, 54.33], [1.0, 1.87, 53.49], [3.06, 1.01, 53.39], [5.21, 1.86, 52.17], [3.05, 2.83, 52.07], [3.62, 0.33, 51.27], [4.56, 4.25, 51.16], [5.38, 0.34, 49.93], [4.55, 2.44, 49.82], [0.99, 1.87, 49.03], [3.05, 1.02, 48.91], [5.22, 1.86, 47.68], [3.05, 2.83, 47.58], [3.62, 0.33, 46.78], [4.56, 4.25, 46.66], [5.38, 0.34, 45.43], [4.55, 2.44, 45.33], [0.99, 1.87, 44.53], [3.05, 1.02, 44.41], [5.22, 1.86, 43.18], [3.05, 2.83, 43.08], [3.62, 0.33, 42.28], [4.56, 4.25, 42.17], [5.38, 0.34, 40.93], [4.55, 2.44, 40.83], [0.99, 1.87, 40.03], [3.05, 1.02, 39.91], [5.22, 1.86, 38.68], [3.05, 2.83, 38.58], [3.61, 0.32, 37.77], [4.55, 4.26, 37.68], [5.39, 0.33, 36.46], [4.56, 2.44, 36.37], [1.01, 1.86, 35.51], [3.07, 1.01, 35.43], [5.15, 1.86, 34.28], [3.04, 2.81, 33.98], [3.69, 0.27, 33.19], [4.63, 4.24, 33.18], [2.2, 4.89, 56.5], [0.1, 5.85, 56.54], [0.64, 3.42, 55.85], [1.56, 1.23, 55.6], [2.4, 3.39, 54.37], [1.57, 5.51, 54.33], [4.0, 4.94, 53.49], [0.06, 4.08, 53.39], [2.22, 4.93, 52.17], [0.06, 5.9, 52.07], [0.62, 3.4, 51.27], [1.56, 1.18, 51.16], [2.39, 3.41, 49.93], [1.56, 5.52, 49.82], [3.99, 4.94, 49.03], [0.05, 4.09, 48.91], [2.22, 4.93, 47.68], [0.05, 5.9, 47.58], [0.62, 3.4, 46.78], [1.56, 1.18, 46.66], [2.39, 3.41, 45.43], [1.56, 5.52, 45.33], [3.99, 4.94, 44.53], [0.05, 4.09, 44.41], [2.22, 4.93, 43.18], [0.05, 5.9, 43.08], [0.62, 3.4, 42.28], [1.56, 1.18, 42.17], [2.39, 3.41, 40.93], [1.56, 5.52, 40.83], [3.99, 4.94, 40.03], [0.05, 4.09, 39.91], [2.22, 4.93, 38.68], [0.05, 5.9, 38.58], [0.62, 3.39, 37.77], [1.56, 1.18, 37.67], [2.4, 3.4, 36.45], [1.58, 5.51, 36.36], [3.99, 4.94, 35.51], [0.07, 4.08, 35.46], [2.17, 4.93, 34.25], [5.99, 5.91, 34.09], [0.76, 3.34, 33.32], [1.56, 1.15, 33.2]], "largest_force_eV_per_A": 0.027}, "notes_on_the_results": {"warnings": ["Alone, the slab of FeSi has states deep in its gap, as a face that isn't fully reconstructed does. Its bare levels, the dipole and the work may therefore be far from a real surface's, and so may the line-up where the crystals hardly bond.", "The joined cell has next to no gap in r²SCAN, so the offsets depend on how the states there are filled."]}, "run_times": ["structure search with the learned potential PET-MAD and D3 (148 atoms): 245 s on 16 vCPUs (AMD EPYC).", "r²SCAN+rVV10 potentials and edges of a bulk crystal in our DFT code, 2 runs (8 to 20 atoms): 6 to 7 s each on 16 vCPUs (AMD EPYC).", "HSE06 band edges of a bulk crystal in our DFT code (20 atoms): 10 s on 60 vCPUs (AMD EPYC).", "HSE06 band edges of a bulk crystal in our DFT code (8 atoms): 10 s on 16 vCPUs (AMD EPYC).", "r²SCAN+rVV10 relaxation of a slab in our DFT code, 3 runs (60 to 148 atoms): 147 to 2,397 s each on 16 vCPUs (AMD EPYC, Intel Xeon).", "r²SCAN+rVV10 single point of a slab in our DFT code, 3 runs (60 to 148 atoms): 64 to 314 s each on 16 vCPUs (Intel Xeon)."]}